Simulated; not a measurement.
{"capacitor": "A film of wurtzite AlN (0001), 8 cation planes thick, at the polar bulk's lattice, between Al(111) electrodes, polarised upwards, with one N vacancy in the layer of cation plane 6", "model": "It's a periodic stack at 0 K, which starts as one domain with abrupt, coherent interfaces, though the search may move their outermost anions. One slab of the electrode joins the film's top to the next image's bottom, which shorts the capacitor. The cell's area is 58.3 Å², each plane has 7 of the film's cations, and the electrodes are strained onto it. Unless a change is named, the film starts stoichiometric, in whole bilayers. Polarisation is counted from the flat, layered form's, so it points to the metal-polar face.", "method": "Plane-wave PAW DFT in VASP 6.6.1 at 520 eV, with 4 irreducible k-points, Gaussian smearing of 0.15 eV and no spin. For each face the learned potential PET-MAD proposed structures, from a basin-hopping search of the registry and the outermost atoms' places, at one orientation of the electrode. Where it found several low ones, they were ranked by three DFT steps each, in a film of 6 cation planes whose middle was held as in the bulk. The whole stack's atoms and its third cell vector were then relaxed in r²SCAN+rVV10, with PET-MAD proposing the steps. Every other method is a single point on that structure. In that relaxed stack PET-MAD tried 7 anions to take. After three DFT steps its best starts had 0.00 eV and 0.00 eV (from the unrelaxed site) over the one that was relaxed in r²SCAN+rVV10, as a neutral cell. The defect repeats every 58 Å² (1.7×10¹⁴ cm⁻²), with its nearest image 8.2 Å away. A defect can trade electrons with the electrodes, and a charged one is then a sheet of charge, which can cost more than a dilute one would. The N goes to N₂ at 0 K, with no zero-point energy or correction of the molecule's binding. Where atoms took each other's sites, the defect is given where it ended. The emptied site is carried with the cation planes beside it. The bands' shifts are those of the electrostatic potential at the cations. A barrier is the distance from the Fermi level to the film's band edge, extrapolated to its outermost cations along the straight line of the electrostatic potential at its middle's atoms, whose slope is the field. In a polar (001) fluorite that line is fitted with a tail from each face, which falls to 31% a plane, so its field is the one that the middle would have without the faces' distortions. r²SCAN+rVV10's edges are those of a crystal that repeats the film's middle, on a Γ-centred mesh and without spin–orbit coupling. A layer's offset is null where it lacks a fifth or more of the bulk's anions.", "known_errors": "These energies have no measured values to be checked against. Faces of nearly the same energy can have very different barriers, and the search can miss a lower one. Between HfO₂, Hf₀.₅Zr₀.₅O₂ and ZrO₂ on one electrode, beyond the usual shift between those films, 30% of the barriers differed by over 0.25 eV (14% of their mean), and the worst by 2.5 eV, which can reverse the change on switching. So such a difference may come from the face that was found, and not from the film or electrode.", "numerical_checks": "The relaxation took 8 DFT points, and left a largest force of 0.018 eV/Å. A single point with spin ended with no moment over 0.05 µB.", "doubts": ["Some of these results are doubtful; see the notes after them."], "the_film's_bulk": {"lattice": "stress-free", "atoms_in_its_cell": 4, "that_cell's_r²SCAN+rVV10_edges_A": [3.101, 3.101, 4.968], "angles_deg": [90.0, 90.0, 120.0], "gaps_eV": {"r²SCAN+rVV10": 4.93, "PBEsol": 4.22, "LDA": 4.32, "RPBE": 4.34, "TASK": 6.01, "HSE06": 5.67}, "the_polar_phase's_r²SCAN+rVV10_polarisation_across_the_film_uC_per_cm2": 135.2, "its_PBEsol_optical_permittivity": 4.7}, "the_electrodes": {"crystal": "fcc Al", "face": "Al(111)", "r²SCAN+rVV10_bulk_a_b_c_A": [3.984, 3.984, 3.984], "principal_strains_to_fit_the_film_percent": [-2.9, -2.9], "atomic_planes": 5, "atoms_in_its_first_plane": {"Al": 9}}, "energy_to_make_it_eV": {"r²SCAN+rVV10": 5.9, "PBEsol": 5.18, "LDA": 5.69, "RPBE": 4.67, "the_methods_agree_in_sign": "yes", "PBEsol_on_a_finer_k-mesh": 5.15}, "without_the_defect": {"outcome": "It stays polar, with 100% of the bulk's polarisation across its middle.", "r²SCAN+rVV10_barriers_at_the_bottom_and_top_eV": {"for_electrons": [2.25, 2.35], "for_holes": [2.68, 2.58]}, "r²SCAN+rVV10_upward_field_MV_per_cm": 0.5}, "r²SCAN+rVV10_surroundings": {"the_emptied_site": {"height_above_the_bottom_cation_plane_A": 11.84, "its_nearest_atoms_before_A": "Al 1.88; Al 1.88; Al 1.89; Al 1.90", "and_after_A": "Al 1.93; Al 1.93; Al 1.93; Al 1.99"}, "electrons_that_the_electrode's_own_atoms_gain_at_the_bottom_and_top_by_Bader": [0.19, -0.18], "cation_planes_from_the_bottom": {"height_A": [0.0, 2.48, 4.95, 7.43, 9.9, 12.43, 14.93, 17.47], "cations'_offset_above_their_layer's_anions_A": [0.55, 0.56, 0.56, 0.56, 0.57, 0.62, 0.64, 0.67], "that_offset_in_the_bulk_A": [0.59, 0.59, 0.59, 0.59, 0.59, 0.59, 0.59, 0.59], "states_at_the_Fermi_level_per_eV_and_cation": [0.0035, 0.00034, 3.6e-05, 2.1e-05, 0.0001, 0.00056, 0.0046, 0.037], "cations'_mean_Bader_charge_e": [2.4, 2.4, 2.4, 2.4, 2.35, 2.2, 2.39, 2.04], "that_offset_without_the_defect_A": [0.58, 0.59, 0.59, 0.59, 0.59, 0.59, 0.59, 0.62], "the_defect's_shift_of_the_bands_against_the_Fermi_level_eV": [-0.23, -0.46, -0.69, -0.93, -1.16, -1.29, -0.65, -0.15]}}, "r²SCAN+rVV10_structure": {"formula": "N55Al101", "cell_A": [[-1.55, 8.056, 0.0], [-7.752, 2.685, 0.0], [-1.121, -1.032, 33.072]], "only_these_atoms_are_printed": "those within 4.5 Å of the defect", "the_emptied_site_x_y_z_A": [-4.68, 8.12, 11.84], "atoms_x_y_z_A": "N -7.78 6.33 9.33; N -3.13 3.65 9.33; N -1.57 6.34 9.33; N -1.58 0.96 9.35; N -4.67 6.34 9.35; N -6.22 9.02 9.35; Al -4.68 8.13 9.85; Al -4.67 2.76 9.91; Al -6.23 5.44 9.91; Al -7.78 8.12 9.91; Al -0.02 0.06 9.91; Al -1.58 2.76 9.91; Al -3.12 5.44 9.91; N -4.67 2.75 11.81; N -6.22 5.45 11.81; N -7.77 8.12 11.81; N -0.03 0.06 11.81; N -1.58 2.75 11.81; N -3.12 5.45 11.81; Al -7.78 6.33 12.42; Al -1.53 0.99 12.43; Al -3.13 3.65 12.43; Al -6.27 9.04 12.43; Al -1.58 6.33 12.43; Al -4.67 6.28 12.44; N -1.58 0.96 14.28; N -7.78 6.33 14.29; N -4.67 6.34 14.29; N -6.22 9.01 14.29; N -3.13 3.66 14.30; N -1.57 6.33 14.30; Al -6.23 5.44 14.92; Al -4.68 2.76 14.93; Al -7.78 8.11 14.93; Al -0.02 0.06 14.93; Al -1.58 2.76 14.93; Al -4.67 8.13 14.94; Al -3.12 5.44 14.95"}, "notes_on_the_results": {"doubts": ["In this stack, the bottom electrode's planes 1 and 2, counted from the film, rearranged, with atoms up to 1.2 Å (rms) from its crystal's sites.", "In the capacitor that it's compared with, the bottom electrode's planes 1 and 2, counted from the film, rearranged, with atoms up to 1.2 Å (rms) from its crystal's sites."]}, "run_times": ["r²SCAN+rVV10 relaxation of the film's bulk crystal in VASP (4 atoms): 126 s on 32 vCPUs (AMD EPYC).", "r²SCAN+rVV10, PBEsol, LDA, RPBE, TASK band edges of the film's bulk crystal in VASP (4 atoms): 22 s on 32 vCPUs (AMD EPYC).", "HSE06 band edges of the film's bulk crystal in VASP (4 atoms): 49 s on 32 vCPUs (AMD EPYC).", "r²SCAN+rVV10 Berry phases and PBEsol optical permittivity of the film's bulk crystal in VASP (4 atoms): 206 s on 32 vCPUs (Intel Xeon).", "r²SCAN+rVV10 relaxation of an electrode's bulk crystal in VASP (4 atoms): 194 s on 16 vCPUs (AMD EPYC).", "r²SCAN+rVV10 relaxation and single points of a molecule in VASP (2 atoms): 178 s on 16 vCPUs (AMD EPYC).", "search for an interface's structure with the learned potential PET-MAD, 2 runs (101 atoms): 590 to 599 s each on 32 vCPUs (AMD EPYC).", "first relaxation of a capacitor with the learned potential PET-MAD, 4 runs (129 to 157 atoms): 15 to 18 s each on 8 vCPUs (AMD EPYC).", "r²SCAN+rVV10 relaxation of a capacitor in VASP, with steps from PET-MAD, 7 runs (129 to 157 atoms): 1,293 to 2,738 s each on 32 vCPUs (AMD EPYC).", "search for a defect's site with the learned potential PET-MAD (157 atoms): 48 s on 32 vCPUs (AMD EPYC).", "r²SCAN+rVV10 single point of a capacitor in VASP, with Bader charges by critic2, 2 runs (156 to 157 atoms): 739 to 1,273 s each on 32 vCPUs (AMD EPYC).", "PBEsol, LDA, RPBE single points of a capacitor in VASP, 2 runs (156 to 157 atoms): 556 to 715 s each on 32 vCPUs (AMD EPYC, Intel Xeon).", "PBEsol single point of a capacitor in VASP, 2 runs (156 to 157 atoms): 410 to 482 s each on 32 vCPUs (AMD EPYC, Intel Xeon).", "r²SCAN+rVV10 single point of a capacitor with spin in VASP, 2 runs (156 to 157 atoms): 1,172 to 1,462 s each on 32 vCPUs (AMD EPYC, Intel Xeon).", "TASK single point of a capacitor in VASP (157 atoms): 613 s on 32 vCPUs (AMD EPYC).", "r²SCAN+rVV10 band edges and Berry phase of a crystal that repeats the film's middle in VASP (4 atoms): 48 s on 32 vCPUs (AMD EPYC)."]}